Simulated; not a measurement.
{"property": "local vibrational modes of a defect", "host": "wurtzite GaN", "formula": "GaN", "defect": "B on a site of Ga paired with Fe on a site of Ga", "symbol": "B_Ga–Fe_Ga", "charge": "0", "space_group_of_the_host": "P6_3mc", "series": ["Local modes of B on a site of Ga paired with another defect, in wurtzite GaN", "Local modes of B_Ga–Fe_Ga in wurtzite GaN, by charge", "Local modes of B_Ga–Fe_Ga(0) across hosts"], "method": "Every value is calculated by DFT, and not measured, in the plane-wave PAW program VASP 6.6.1, and is in the meta-GGA r²SCAN unless it's under another method's name. The cell has 72 sites, on the lattice of r²SCAN in our DFT code, with one mean-value k-point, a cutoff of 500 eV and the PAW files B_GW, Fe_pv, Ga_d_GW and N_GW_new. Each run began with a rough one in PBEsol. The form and spin that it starts from were the lowest at this charge in HSE06, in a search of many sites, shapes and spins in our DFT code, on an earlier build, in which this charge is stable for some Fermi levels. That leaves out states whose carrier spreads into the host's bands. Such a search misses a lower form in about 4% of cases. r²SCAN relaxed that start, and moved the light atom (B#1) by ±0.02 Å along three axes. The other force constants began as the perfect supercell's in r²SCAN, with guessed springs for new bonds. Those that a local mode needs were then calculated, by further moves along it, until at least 95% of it lay along calculated moves. That analysis is by our own code. To compare methods, the screened hybrid HSE06 and the GGAs PBEsol and RPBE were each set to relax the defect in that cell, and to move it there along the highest of those modes, up to three (only the highest of a degenerate set), allowing for a small change in their shape. All keep that one lattice. Each method's own would change its values. There is no dispersion term, spin–orbit coupling, temperature or zero-point expansion of the lattice.", "lab_check": "For modes of heavier atoms, r²SCAN passed a check against 45 measured lines in semiconductors, with none in an oxide. It found no mode for one. Its harmonic values of the rest were 2.0% off on average and 9% at worst, and its changes between defects in one host were 8% off, with the right sign in 269 of the 270 that were over 3%. HSE06 was about 2% off, and PBEsol and RPBE 3 to 4% too low. Over both H and heavier atoms, 45 isotope shifts were 4.6% off. Most of the measured lines were read in abstracts, reviews and tables, and no mode in a gap of the host's bands was among them.", "known_error": "In 95 defects in oxides, nitrides and other crystals with wide gaps, a cell of about twice this size changed local modes by 0.5% on average and 2.6% at most, but for one that relaxed otherwise. A 2×2×2 k-mesh changed those of about 120 defects by 0.2% on average and 3% at most. Harder PAW files at 950 eV changed 115 defects' modes by 0.5% on average and 7% at most. Moving every atom changed three defects' by at most 0.2%. A mode near a band's edge can count as local in one cell and not in another, and one can be missed if it's weakly localised, above all in a gap, or if it lies mostly on a displaced neighbour. Under 1,000 cm⁻¹ HSE06's values, which come from its forces, are now and then rough. ", "definitions": "A local mode here lies outside the perfect crystal's phonon bands (over 1% above their top, or in a gap and 2.5% clear of them), and has at least 30% of its kinetic energy on the light atoms and their neighbours. The defect's other atoms may have modes of their own, which are given apart, and only where they were calculated and lie over 2% above the bands. The point group is that of the atoms within about 3 Å of the defect, to 0.05 Å. Modes that it makes degenerate are given as one, at their mean, since the cell's shape and its k-points can split them, and can lower the point group too. Wavenumbers are harmonic unless they're called anharmonic, and are for each element's commonest isotope. Whether a mode shows in infrared absorption or Raman scattering isn't calculated. A light atom's force constants and own wavenumbers are with every other atom held, along its three principal axes, and aren't lines of a spectrum. Its quartiles are those of the wavenumbers among which its kinetic energy along that axis is shared once all atoms move. Inside the host's bands these are rough, since they rest mostly on the perfect crystal's force constants, and are no sharp lines. A small v is a vacancy.", "notes": ["In the run with a net spin of 3 μB the energy stopped changing before the density was self-consistent, so that energy is rough."], "structure_in_r²SCAN": {"shape": "One B lies on a 4-fold site of Ga, with 4 N at 1.65 to 1.68 Å. One Fe lies on a 4-fold site of Ga, with 4 N at 1.96 to 2.03 Å. Those two atoms are 3.13 Å apart.", "point_group": "C1", "atoms_Å": {"B#1": "0.000 0.000 0.000", "N#2": "-0.006 1.556 -0.547", "N#3": "-1.351 -0.790 -0.547", "N#4": "1.366 -0.778 -0.549", "N#5": "0.007 0.007 1.680", "Fe#6": "1.563 2.715 -0.003"}, "largest_force_left_eV/Å": 0.006}, "electrons_in_r²SCAN": {"net_spin_μB": 5, "moments_in_the_atoms'_spheres_μB": {"N#2": 0.13, "Fe#6": 3.89}, "least_gap_within_one_spin_at_the_k_point_eV": 2.26, "energies_of_other_net_spins_above_it_unrelaxed_eV": {"3 μB": 1.22, "7 μB": 3.55}}, "top_of_the_host's_phonon_bands_in_r²SCAN": "742 cm⁻¹, from the force constants of a perfect cell of 156 sites. Those lack the long-range field of the longest longitudinal optical waves, which may lie higher, or in a gap. Without that field a gap among the optical bands can also close, and a mode in it then isn't listed.", "local_modes": [{"r²SCAN_wavenumber_cm⁻¹": 760, "degeneracy": 1, "lies": "2% above the host's phonon bands, but so near them that the longest longitudinal optical waves, which the cell lacks, may reach it", "shares_of_its_kinetic_energy": {"B#1": 0.37, "N#5": 0.13, "N#3": 0.11, "N#4": 0.11}, "moves_for_a_longest_of_1": {"B#1": "0.01 -0.96 0.28", "N#2": "-0.04 0.09 -0.04", "N#3": "-0.18 0.38 -0.23", "N#4": "0.19 0.36 -0.24", "N#5": "-0.01 0.52 0.07"}, "changes_of_bonds_with_those_moves": {"B#1–N#2": 1.1, "B#1–N#3": -0.31, "B#1–N#4": -0.3, "B#1–N#5": -0.2}, "direction_of_B#1's_move": "73° from the c axis", "isotopes_in_r²SCAN": [{"change": "¹⁰B in place of ¹¹B at B#1", "wavenumber_cm⁻¹": 775, "shift_cm⁻¹": 15.1}], "by_method_cm⁻¹": {"r²SCAN": 760, "HSE06": 778, "PBEsol": 746, "RPBE": 757}, "methods'_range_as_%_of_their_mean": 4.2}, {"r²SCAN_wavenumber_cm⁻¹": 757, "degeneracy": 1, "lies": "2% above the host's phonon bands, but so near them that the longest longitudinal optical waves, which the cell lacks, may reach it", "shares_of_its_kinetic_energy": {"B#1": 0.35, "N#3": 0.13, "N#2": 0.11, "N#5": 0.08, "N#4": 0.03}, "moves_for_a_longest_of_1": {"B#1": "-0.72 0.21 0.67", "N#2": "0.32 -0.10 -0.36", "N#3": "0.28 -0.16 -0.44", "N#4": "-0.01 0.08 -0.23", "N#5": "0.41 -0.11 0.05"}, "changes_of_bonds_with_those_moves": {"B#1–N#3": -0.27, "B#1–N#4": 0.94, "B#1–N#5": -0.61}, "direction_of_B#1's_move": "48° from the c axis", "isotopes_in_r²SCAN": [{"change": "¹⁰B in place of ¹¹B at B#1", "wavenumber_cm⁻¹": 771, "shift_cm⁻¹": 14.2}], "by_method_cm⁻¹": {"r²SCAN": 757, "HSE06": 772, "PBEsol": 741, "RPBE": 751}, "methods'_range_as_%_of_their_mean": 4.1}, {"r²SCAN_wavenumber_cm⁻¹": 754, "degeneracy": 1, "lies": "2% above the host's phonon bands, but so near them that the longest longitudinal optical waves, which the cell lacks, may reach it", "shares_of_its_kinetic_energy": {"B#1": 0.35, "N#4": 0.14, "N#5": 0.09, "N#2": 0.08, "N#3": 0.02}, "moves_for_a_longest_of_1": {"B#1": "0.74 0.23 0.63", "N#2": "-0.29 -0.16 -0.28", "N#3": "-0.01 0.07 -0.22", "N#4": "-0.30 -0.15 -0.44", "N#5": "-0.43 -0.10 0.02"}, "changes_of_bonds_with_those_moves": {"B#1–N#3": 0.97, "B#1–N#4": -0.32, "B#1–N#5": -0.62}, "direction_of_B#1's_move": "51° from the c axis", "isotopes_in_r²SCAN": [{"change": "¹⁰B in place of ¹¹B at B#1", "wavenumber_cm⁻¹": 767, "shift_cm⁻¹": 13.8}], "by_method_cm⁻¹": {"r²SCAN": 754, "HSE06": 768, "PBEsol": 737, "RPBE": 747}, "methods'_range_as_%_of_their_mean": 4.2}, {"r²SCAN_wavenumber_cm⁻¹": 523, "degeneracy": 1, "lies": "in the gap between the host's phonon bands, from 342 to 538 cm⁻¹", "motion": "It's mostly a motion of other atoms, with under a tenth of its kinetic energy on B#1.", "shares_of_its_kinetic_energy": {"N#2": 0.36, "N#3": 0.23, "N#4": 0.1, "N#5": 0.1, "Fe#6": 0.02}, "moves_for_a_longest_of_1": {"B#1": "0.09 0.10 -0.08", "N#2": "-0.85 -0.31 -0.44", "N#3": "0.43 -0.54 0.38", "N#4": "0.42 0.32 0.07", "N#5": "0.29 0.35 0.26", "Fe#6": "0.10 0.06 0.04"}, "changes_of_bonds_with_those_moves": {"B#1–N#2": -0.26, "B#1–N#3": -0.13, "B#1–N#4": 0.12, "B#1–N#5": 0.34}}, {"r²SCAN_wavenumber_cm⁻¹": 458, "degeneracy": 1, "lies": "in the gap between the host's phonon bands, from 342 to 538 cm⁻¹", "shares_of_its_kinetic_energy": {"B#1": 0.22, "N#2": 0.2, "N#3": 0.16, "N#4": 0.13, "N#5": 0.1, "Fe#6": 0.04}, "moves_for_a_longest_of_1": {"B#1": "0.39 0.92 -0.05", "N#2": "0.25 0.80 -0.12", "N#3": "0.36 0.68 0.01", "N#4": "0.24 0.63 -0.03", "N#5": "0.22 0.55 -0.06", "Fe#6": "-0.14 -0.14 -0.03"}, "changes_of_bonds_with_those_moves": {"B#1–N#3": 0.12}, "direction_of_B#1's_move": "87° from the c axis", "isotopes_in_r²SCAN": [{"change": "¹⁰B in place of ¹¹B at B#1", "wavenumber_cm⁻¹": 462, "shift_cm⁻¹": 4.3}]}, {"r²SCAN_wavenumber_cm⁻¹": 454, "degeneracy": 1, "lies": "in the gap between the host's phonon bands, from 342 to 538 cm⁻¹", "shares_of_its_kinetic_energy": {"B#1": 0.23, "N#4": 0.17, "N#2": 0.16, "N#3": 0.12, "N#5": 0.12}, "moves_for_a_longest_of_1": {"B#1": "-0.74 0.37 0.56", "N#2": "-0.59 0.24 0.37", "N#3": "-0.51 0.19 0.35", "N#4": "-0.58 0.32 0.40", "N#5": "-0.40 0.21 0.46"}, "changes_of_bonds_with_those_moves": {"B#1–N#4": 0.21, "B#1–N#5": -0.11}, "direction_of_B#1's_move": "56° from the c axis", "isotopes_in_r²SCAN": [{"change": "¹⁰B in place of ¹¹B at B#1", "wavenumber_cm⁻¹": 458, "shift_cm⁻¹": 4.5}]}, {"r²SCAN_wavenumber_cm⁻¹": 449, "degeneracy": 1, "lies": "in the gap between the host's phonon bands, from 342 to 538 cm⁻¹", "shares_of_its_kinetic_energy": {"B#1": 0.22, "N#2": 0.21, "N#5": 0.14, "N#3": 0.12, "N#4": 0.1}, "moves_for_a_longest_of_1": {"B#1": "-0.53 0.21 -0.82", "N#2": "-0.52 0.14 -0.69", "N#3": "-0.41 0.01 -0.51", "N#4": "-0.33 0.14 -0.48", "N#5": "-0.28 0.13 -0.64", "Fe#6": "0.07 0.04 0.05"}, "changes_of_bonds_with_those_moves": {"B#1–N#2": -0.11, "B#1–N#3": -0.11, "B#1–N#5": 0.19}, "direction_of_B#1's_move": "35° from the c axis", "isotopes_in_r²SCAN": [{"change": "¹⁰B in place of ¹¹B at B#1", "wavenumber_cm⁻¹": 453, "shift_cm⁻¹": 4.2}]}], "light_atoms_in_r²SCAN": [{"atom": "B#1", "neighbours_Å": {"N#2": 1.65, "N#3": 1.658, "N#4": 1.665, "N#5": 1.68}, "principal_axes": [{"axis": "-0.33 -0.94 0.08", "force_constant_eV/Å²": 15.9, "own_wavenumber_cm⁻¹": 627, "quartiles_cm⁻¹": [460, 620, 760]}, {"axis": "-0.94 0.33 0.04", "force_constant_eV/Å²": 15.6, "own_wavenumber_cm⁻¹": 621, "quartiles_cm⁻¹": [450, 620, 750]}, {"axis": "0.07 0.07 1.00", "force_constant_eV/Å²": 14.9, "own_wavenumber_cm⁻¹": 606, "quartiles_cm⁻¹": [450, 540, 750]}]}], "bonds_by_method_Å": {"mean from B#1 to N#2, N#3, N#4 and N#5": {"r²SCAN": 1.663, "HSE06": 1.663, "PBEsol": 1.658, "RPBE": 1.651}}, "host_crystal": {"primitive_cell_Å": ["3.1839 0.0000 0.0000", "-1.5920 2.7574 0.0000", "0.0000 0.0000 5.1846"], "supercell_matrices": {"72 sites": [[-2, 1, 1], [2, -1, 1], [3, 3, 1]]}}, "run_times": ["r²SCAN relaxation, force constants and local modes, in VASP, in the small cell (72 atoms): 17,005 s on 16 vCPUs (AMD EPYC).", "HSE06 relaxation and displacements, in VASP, in the small cell (72 atoms): 14,144 s on 32 vCPUs (Intel Xeon).", "PBEsol relaxation and displacements, in VASP, in the small cell (72 atoms): 1,110 s on 16 vCPUs (AMD EPYC).", "RPBE relaxation and displacements, in VASP, in the small cell (72 atoms): 1,700 s on 16 vCPUs (AMD EPYC).", "r²SCAN single point at another spin, in VASP, in the small cell, 2 runs (72 atoms): 141 to 427 s each on 16 vCPUs (AMD EPYC)."]}